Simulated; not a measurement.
{"property": "cleavage", "host": "AlN", "host_structure": "zinc-blende", "plane": "(1 1 0)", "series": ["The cleavage of zinc-blende AlN", "The cleavage of zinc-blende crystals on (1 1 0)"], "definition": "The work of separation is the energy to part the crystal at a cut, per unit area, and so is the sum of the two new faces' energies. The rigid one moves the two sides apart with no atom relaxed, and the traction is its slope with the opening. The cut is the one with the lowest relaxed work that was found in the plane's own cell, and the lowest work also counts any wider cell that was searched. Griffith's toughness is the stress intensity at which a sharp mode-I crack on this plane releases the lowest work, by anisotropic elasticity in plane strain. It is given as a range over the directions of the crack's front. It leaves out lattice trapping and plastic flow, so a ductile metal's real toughness is far higher. The z axis is the plane's normal, so a slab's upper face is (1 1 0).", "method": "r²SCAN in VASP 6.6.1 (a patched build), on 24 atoms that are 18.5 Å thick, in a cell of 3.09 × 4.37 Å, with about 12.5 Å of vacuum once they're apart. The learned potential PET-MAD ranked 2 cuts of the plane's own cell, and searched the lowest for other forms, in 34 relaxations from shakes and bursts of heat. It searched 3 doubled cells and the 2×2 one likewise, for reconstructions and stepped cuts, in 1351 more. r²SCAN then relaxed the starts that are listed, and every value and structure here is DFT's. No atom was added or removed, and a reconstruction of a longer period would be missed. Forms in which N or O pairs as in a molecule were left out, where there was any other. Proposed forms in which a layer peels off were left out, since in a metastable crystal they begin another phase. So were clean faces on which the search's heat or hard shakes had put an atom on another element's site, or sunk one metal below another, which takes diffusion. The slab's middle, with 8 of its atoms, was held as in the crystal. The rest was relaxed on 36 k-points, and the energy is on 98 k-points, with Gaussian smearing of 0.1 eV and, where its faces differ, a dipole correction. A relaxation had that only if the slab has a gap and its two vacuum levels differ by over 1 eV. The closed cell has the same points in the plane, and its cut was opened by lengthening its third vector, with fewer points along that as it opens. All values are from plane waves to 600 eV and the PAW datasets Al and N_GW_new. Stresses were corrected for the basis's Pulay stress. Moments, parallel on each face, were tried on the atoms that lose bonds, in the rigid cut and in any low slab with a gap under 0.6 eV. A magnetic state is given if it's over 4 meV lower, so where moments are just setting in, a traction can be too high by a few per cent of the peak. PBEsol and r²SCAN+rVV10 repeated the key energies, and the traction at r²SCAN's peak, as single points on its structures, strained to their own lattices, but for r²SCAN+rVV10, which is on r²SCAN's. HSE06 repeated the relaxed work on the unstrained structures and 16 k-points, with r²SCAN's change to the finer mesh added. The other functionals had the starting moments of r²SCAN's magnetic states, and tried no others. Bader's charges are from critic2. Neighbours are listed out to 2.31 Å, or to 1.22 times the nearest one's distance if that is more, and gaps are those on the k-mesh. There is no spin–orbit coupling, zero-point motion or temperature.", "known_errors": "On the cases calculated so far, the main method missed its check against published measurements, most of them taken from abstracts or at second hand: Griffith's toughness was off by 31% (0.18 MPa√m) at the median of 37 measured planes of brittle crystals, and too low in 25, and the order was right in 92% of the pairs whose measurements differ by over 30%. The plane of lowest toughness was one that is seen to cleave most readily in 36 of 47 crystals. In a sample of planes, a finer k-mesh or a thicker slab moved the work by under 1%, but by 3% where a face reconstructs deeply. Single points in a second code, our DFT code, on the same structures gave most works within 2%, and all within about 4%. With dispersion a slab still attracts its images: twice the vacuum raised such functionals' works by up to 0.013 J/m², which is 3% of a layered crystal's. A harder search of the wider cells was then added wherever a wider form competes, except in metallic elements, but such a plane may have a still lower one. The traction is that of the cut of the lowest rigid work, and on the learned potential another cut's peak is over 10% lower in 4% of planes.", "rigid_work_of_separation_J_per_m2": {"r2SCAN": 6.28, "PBEsol": 5.97, "r2SCAN+rVV10": 6.66}, "relaxed_work_of_separation_J_per_m2": {"r2SCAN": 5.08, "PBEsol": 4.87, "r2SCAN+rVV10": 5.48, "HSE06": 4.89}, "agreement_on_the_lowest_work": "The methods span 0.61 J/m², or 12% of their mean size.", "peak_traction_GPa": {"r2SCAN": 45.8, "PBEsol": 43.3, "r2SCAN+rVV10": 46.6}, "agreement_on_the_traction": "The methods span 3.3 GPa, or 7% of their mean size.", "opening_at_the_peak_r2SCAN_ang": 0.52, "Griffith_toughness_r2SCAN_MPa_sqrt_m": [1.26, 1.42], "stiffness_along_the_normal_r2SCAN_GPa": 435, "cut": {"bonds_broken_in_the_cell": "2 Al–N of 1.89 Å", "outermost_atoms": "1 Al + 1 N on both faces", "gap_between_its_atomic_planes_ang": 1.54, "bonds_broken_per_nm2": 14.8, "rigid_work_per_broken_bond_r2SCAN_eV": 2.64}, "perfect_crystal_r2SCAN": {"space_group": "F-43m (216)", "conventional_cell_to_which_the_indices_refer": {"a_ang": 4.367}, "gap_eV": 3.93, "atoms": [{"element": "Al", "neighbours_ang": "4 N at 1.891", "bader_charge_e": 2.4}, {"element": "N", "neighbours_ang": "4 Al at 1.891", "bader_charge_e": -2.4}]}, "rigid_opening_r2SCAN": {"columns": ["opening_ang", "energy_J_per_m2", "traction_GPa", "gap_eV"], "rows": ["0 | 0.0 | -0.02 | 3.93", "0.15 | 0.22 | 26.7 | 3.82", "0.3 | 0.736 | 40.3 | 3.71", "0.45 | 1.386 | 45.4 | 3.62", "0.52 | 1.705 | 45.8 | 3.58", "0.6 | 2.071 | 45.4 | 3.54", "0.8 | 2.941 | 41.1 | 3.44", "1.05 | 3.87 | 33.0 | 3.32", "1.4 | 4.821 | 21.7 | 2.78", "1.9 | 5.594 | 10.5 | 2.24", "2.6 | 6.045 | 3.64 | 1.92", "3.6 | 6.233 | 0.83 | 1.85", "apart | 6.282 | – | 2.02"]}, "starts_on_the_coarser_mesh_r2SCAN": [{"start": "the rigid cut", "work_J_per_m2": 5.08, "ended": "as the one given"}, {"start": "a shake of the best", "work_J_per_m2": 5.08}], "relaxed_slab_r2SCAN": {"slab_gap_eV": 3.33, "ionisation_energy_of_the_highest_filled_level_which_may_be_a_surface_state_eV": 5.83, "outermost_atoms_of_either_face": [{"element": "N", "depth_ang": 0.0, "moved_outwards_ang": -0.02, "moved_sideways_ang": 0.04, "neighbours_ang": "2 Al at 1.779, 1 Al at 1.863", "bader_charge_e": -2.34}, {"element": "Al", "depth_ang": 0.18, "moved_outwards_ang": -0.19, "moved_sideways_ang": 0.19, "neighbours_ang": "2 N at 1.779, 1 N at 1.860", "bader_charge_e": 2.35}, {"element": "Al", "depth_ang": 1.48, "moved_outwards_ang": 0.05, "moved_sideways_ang": 0.01, "neighbours_ang": "1 N at 1.863, 2 N at 1.882, 1 N at 1.926", "bader_charge_e": 2.4}, {"element": "N", "depth_ang": 1.52, "moved_outwards_ang": 0.01, "moved_sideways_ang": 0.01, "neighbours_ang": "1 Al at 1.860, 2 Al at 1.882, 1 Al at 1.917", "bader_charge_e": -2.41}], "structure": {"cell_ang": [[3.088, 0.0, 0.0], [0.0, 4.367, 0.0], [0.0, 0.0, 29.5]], "atoms_ang": ["Al 3.088 4.554 6.444", "N 1.544 1.053 6.268", "Al 4.632 6.556 7.746", "N 3.088 3.264 7.783", "Al 6.176 8.737 9.349", "N 4.632 5.465 9.334", "Al 7.720 10.916 10.878", "N 6.176 7.642 10.882", "Al 9.264 13.101 12.426", "N 7.720 9.826 12.426", "Al 10.808 15.284 13.970", "N 9.264 12.009 13.970", "Al 12.352 17.468 15.514", "N 10.808 14.193 15.514", "Al 13.896 19.651 17.058", "N 12.352 16.376 17.058", "Al 15.439 21.834 18.605", "N 13.896 18.559 18.602", "Al 16.983 24.022 20.135", "N 15.439 20.749 20.150", "Al 18.527 26.207 21.737", "N 16.983 22.915 21.700", "Al 20.071 28.573 23.039", "N 18.527 25.072 23.215"]}}, "run_times": ["r²SCAN relaxation of the crystal, in VASP (2 atoms): 130 s on 16 vCPUs (AMD EPYC).", "a search of cuts and their faces on the learned potential PET-MAD (24 atoms): 115 s on 16 vCPUs (AMD EPYC).", "r²SCAN relaxation of a slab, in VASP (24 atoms): 464 s on 16 vCPUs (AMD EPYC).", "r²SCAN relaxation of a slab, from a shake, in VASP (24 atoms): 983 s on 16 vCPUs (AMD EPYC).", "r²SCAN single point of the closed cell, in VASP, 2 runs (24 atoms): 53 to 186 s each on 16 vCPUs (AMD EPYC).", "r²SCAN single point of a slab, in VASP, 3 runs (24 atoms): 114 to 1,168 s each on 16 vCPUs (AMD EPYC, Intel Xeon).", "r²SCAN single point of a partly opened cut, in VASP, 11 runs (24 atoms): 226 to 508 s each on 16 vCPUs (AMD EPYC, Intel Xeon).", "PBEsol relaxation of the crystal, in VASP (2 atoms): 18 s on 16 vCPUs (AMD EPYC).", "PBEsol single point of the closed cell, in VASP (24 atoms): 102 s on 16 vCPUs (Intel Xeon).", "PBEsol single point of a slab, in VASP, 2 runs (24 atoms): 91 to 139 s each on 16 vCPUs (AMD EPYC).", "PBEsol single point of a partly opened cut, in VASP (24 atoms): 156 s on 16 vCPUs (AMD EPYC).", "r²SCAN+rVV10 single point of the closed cell, in VASP (24 atoms): 225 s on 16 vCPUs (AMD EPYC).", "r²SCAN+rVV10 single point of a slab, in VASP, 2 runs (24 atoms): 431 to 441 s each on 16 vCPUs (AMD EPYC).", "r²SCAN+rVV10 single point of a partly opened cut, in VASP (24 atoms): 409 s on 16 vCPUs (AMD EPYC).", "HSE06 single point of the closed cell, in VASP (24 atoms): 365 s on 32 vCPUs (AMD EPYC).", "HSE06 single point of a slab, in VASP (24 atoms): 444 s on 32 vCPUs (AMD EPYC).", "a search of faces in a wider cell on the learned potential PET-MAD, 4 runs (48 to 96 atoms): 821 to 4,889 s each on 16 vCPUs (AMD EPYC, Intel Xeon).", "r²SCAN phonons and stiffness of the unstrained crystal, in VASP (32 atoms): 1,236 s on 32 vCPUs (AMD EPYC)."]}